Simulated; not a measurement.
{"material": "amorphous La₅₁Al₂₉Si₂₀ oxide", "family": "silicate, aluminate and oxynitride glasses", "design": {"Al": 29, "Mg": 0, "Sr": 0, "La": 51, "Y": 0, "Sc": 0, "Ta": 0, "Ti": 0, "nitrogen": 0}, "nominal_atomic_percent": {"La": 19.61, "Al": 11.15, "Si": 7.69, "O": 61.54}, "method": "One small cell of this glass, which a learned potential quenched from the melt. r²SCAN in the DFT code relaxed the atoms without spin, in a cell whose volume the potential had set, and HSE06 was run on the result. A gap lies between a cell's highest filled and lowest empty levels at Γ, so tail and defect states count. The formation energy is from the elements' crystals and O₂ and N₂ molecules, with no correction. The quench is many orders of magnitude faster than any real melt's, and the glass has no hydrogen or pores, so a deposited film may be denser or lighter. This composition may crystallise or unmix when it is really melted.", "check_against_measurements": "None of these values has been checked against measurements.", "atoms_in_the_cell": {"Al": 9, "La": 15, "O": 48, "Si": 6}, "shows_crystalline_order": false, "formation_energy_ev_per_atom": -3.41, "r2scan_gap_ev": 4.403, "hse06_gap_ev": 5.489, "relaxation": {"converged": true, "steps": 6, "energy_change_ev": -0.111, "largest_force_left_ev_per_angstrom": 0.036}, "structure_from_the_learned_potential": {"cubic_cell_side_angstrom": 10.467, "positions_angstrom": {"Al": [[6.425, 6.007, 0.196], [8.596, 0.205, 1.475], [1.558, 5.48, 7.808], [2.259, 3.033, 5.783], [3.346, 7.407, 9.654], [7.932, 5.272, 8.567], [6.539, 5.703, 5.637], [5.475, 2.693, 5.927], [8.932, 7.964, 10.366]], "La": [[9.789, 4.618, 5.29], [3.654, 0.072, 7.408], [8.316, 7.576, 3.278], [3.625, 6.885, 5.815], [0.98, 6.003, 1.924], [4.471, 7.154, 2.364], [0.95, 2.036, 2.614], [1.299, 9.637, 0.073], [7.299, 3.262, 2.825], [5.808, 9.217, 10.354], [4.607, 0.498, 3.568], [4.41, 4.133, 8.401], [8.538, 0.583, 5.009], [10.269, 8.5, 7.025], [7.482, 1.847, 9.158]], "O": [[3.958, 3.362, 0.288], [5.772, 4.85, 1.493], [5.345, 4.448, 6.07], [1.137, 4.636, 9.249], [0.939, 2.256, 6.698], [7.941, 5.358, 6.842], [4.898, 6.818, 10.196], [7.897, 6.705, 9.635], [2.938, 6.496, 8.232], [7.944, 10.058, 2.994], [5.9, 7.144, 6.781], [3.494, 9.12, 9.294], [10.248, 8.277, 9.255], [7.814, 8.834, 5.936], [9.281, 2.469, 3.876], [1.464, 3.495, 4.316], [5.268, 1.077, 10.288], [10.341, 0.302, 1.54], [0.121, 3.771, 1.01], [7.634, 5.165, 4.269], [2.195, 8.88, 6.061], [5.882, 2.295, 7.588], [2.345, 7.797, 3.749], [9.02, 4.02, 9.204], [0.038, 9.236, 4.655], [6.136, 9.588, 7.969], [2.33, 7.458, 0.612], [0.168, 2.09, 9.339], [3.776, 2.085, 5.717], [10.132, 6.139, 3.741], [9.219, 0.925, 7.431], [4.791, 9.382, 2.005], [0.38, 6.263, 6.832], [5.383, 6.591, 4.369], [6.484, 1.884, 4.733], [7.889, 1.769, 1.031], [6.471, 4.658, 9.375], [4.82, 2.756, 2.692], [5.105, 9.402, 5.62], [6.827, 7.253, 1.46], [8.169, 9.602, 0.09], [3.272, 1.939, 8.828], [2.704, 1.107, 0.92], [9.731, 7.573, 1.395], [2.553, 4.516, 6.701], [2.263, 0.066, 3.885], [3.241, 4.996, 2.246], [1.152, 10.456, 8.121]], "Si": [[1.677, 9.129, 4.485], [3.78, 1.742, 10.36], [4.385, 3.987, 1.75], [6.295, 8.737, 6.579], [0.287, 1.336, 7.864], [0.01, 3.655, 9.861]]}}, "structure_relaxed_by_dft": {"cubic_cell_side_angstrom": 10.467, "positions_angstrom": {"Al": [[6.411, 6.02, 0.201], [8.605, 0.209, 1.48], [1.547, 5.462, 7.827], [2.258, 3.024, 5.785], [3.334, 7.405, 9.648], [7.915, 5.277, 8.571], [6.532, 5.729, 5.641], [5.479, 2.721, 5.903], [8.94, 7.963, 10.376]], "La": [[9.774, 4.584, 5.299], [3.66, 0.058, 7.382], [8.303, 7.565, 3.293], [3.588, 6.792, 5.765], [0.977, 5.999, 1.935], [4.452, 7.146, 2.359], [0.963, 2.056, 2.593], [1.322, 9.654, 0.077], [7.308, 3.271, 2.82], [5.818, 9.22, 10.367], [4.624, 0.463, 3.538], [4.42, 4.117, 8.382], [8.537, 0.559, 4.988], [10.276, 8.48, 7.046], [7.487, 1.768, 9.145]], "O": [[3.972, 3.376, 0.28], [5.765, 4.87, 1.52], [5.313, 4.48, 6.058], [1.136, 4.61, 9.263], [0.947, 2.258, 6.723], [7.906, 5.373, 6.85], [4.893, 6.855, 10.209], [7.888, 6.716, 9.637], [2.938, 6.463, 8.247], [7.91, 10.056, 2.983], [5.851, 7.178, 6.783], [3.495, 9.115, 9.261], [10.269, 8.27, 9.281], [7.819, 8.787, 5.918], [9.286, 2.46, 3.861], [1.454, 3.496, 4.325], [5.264, 1.082, 10.267], [10.355, 0.278, 1.581], [0.073, 3.78, 1.005], [7.634, 5.171, 4.281], [2.219, 8.853, 6.073], [5.916, 2.345, 7.571], [2.355, 7.813, 3.746], [9.021, 4.011, 9.157], [0.055, 9.249, 4.667], [6.163, 9.627, 7.946], [2.316, 7.471, 0.606], [0.174, 2.076, 9.364], [3.787, 2.092, 5.751], [10.141, 6.136, 3.767], [9.223, 0.948, 7.437], [4.774, 9.384, 1.974], [0.363, 6.24, 6.857], [5.403, 6.619, 4.369], [6.511, 1.921, 4.729], [7.9, 1.768, 1.007], [6.461, 4.667, 9.402], [4.824, 2.755, 2.693], [5.156, 9.474, 5.578], [6.812, 7.265, 1.468], [8.183, 9.607, 0.088], [3.276, 1.948, 8.818], [2.724, 1.113, 0.916], [9.713, 7.527, 1.409], [2.546, 4.503, 6.714], [2.283, 0.075, 3.915], [3.221, 4.968, 2.243], [1.14, 10.45, 8.123]], "Si": [[1.689, 9.138, 4.506], [3.784, 1.757, 10.351], [4.392, 3.987, 1.752], [6.297, 8.755, 6.563], [0.289, 1.341, 7.88], [10.458, 3.643, 9.857]]}}, "run_times": ["a learned potential's quench at 7 K/ps in LAMMPS, 4 melts to a run, 4 runs (398 to 403 atoms): 3,781 to 4,160 s each on 4 vCPUs (AMD EPYC).", "a learned potential's quench of 6 small cells in LAMMPS (78 atoms): 319 s on 4 vCPUs (AMD EPYC).", "r²SCAN relaxation, 6 runs (78 atoms): 37 to 104 s each on 16 vCPUs (AMD EPYC, Intel Xeon).", "r²SCAN single point, 6 runs (78 atoms): 8 to 16 s each on 16 vCPUs (AMD EPYC, Intel Xeon).", "HSE06 single point, 6 runs (78 atoms): 16 to 53 s each on 16 vCPUs (AMD EPYC, Intel Xeon)."]}